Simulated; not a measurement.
{"series": "Wet etching by two HF, with 3 further water molecules: Si–NHSiH₃, with NH₂ or OH on the centre", "what_changes": "the number of OH groups on the centre", "about": "These values are gathered from the members' own records, and the series may have further members that aren't given here. A pair of members is compared in the methods that have both. The methods disagree on it if two put it in opposite orders, each by more than any stated margin, and it's otherwise too close to tell if one is within that margin. Signs are counted likewise. A percentage is null where the mean size is within the margin. Agreement between methods doesn't show that they're right.", "quantities": [{"quantity": "the free-energy barrier at 25 °C, in kJ/mol, as the largest rise from the separate reactants, their complex or an intermediate", "methods_and_checks": ["Each cluster is a free molecule, whose name gives the bond that breaks after a dash, or as atoms 1 and 2 of its SMILES, and one step's rate isn't a film's etch rate. The functionals' values are def2-TZVPD single points by PySCF 2.15.1, in SMD water unless another continuum is named, on B3LYP-D4's structures, which a learned potential proposed, and with B3LYP-D4's vibrations. Any CCSD(T) is Psi4 1.11's DLPNO, with MP2's correction to the basis limit and ωB97M-V's solvation. The separate reactants are the cluster alone, and the etchant with its waters, each at 1 mol/L but for water, which is pure. Every method's barrier is along the path whose top is the lowest found by ωB97M-V, though it may start from a minimum beside that path, and every method's highest free energy is on that same path, which needn't be the lowest by the other methods. These calculations missed their check against measurements. ωB97M-V's barriers are 13 kJ/mol (17%) off on average for molecules in water, and order 49 of 53 clearly different pairs rightly, but its differences are about as far off as the measured ones are large. Against films' etch rates it's 27 kJ/mol (30%) off for Si, Ge and their compounds, and 44 (54%) too low for metals' oxides. It orders only 24 of 35 clear pairs of films rightly, and wrongly makes nitride faster than silica in dilute HF, and Ge slower than Si in H₂O₂.", "The etchant's parts start together, and the cost of bringing them together from a dilute bath is left out."]}, {"quantity": "the path's highest free energy above the separate reactants at 25 °C, in kJ/mol", "methods_and_checks": ["Each cluster is a free molecule, whose name gives the bond that breaks after a dash, or as atoms 1 and 2 of its SMILES, and one step's rate isn't a film's etch rate. The functionals' values are def2-TZVPD single points by PySCF 2.15.1, in SMD water unless another continuum is named, on B3LYP-D4's structures, which a learned potential proposed, and with B3LYP-D4's vibrations. Any CCSD(T) is Psi4 1.11's DLPNO, with MP2's correction to the basis limit and ωB97M-V's solvation. The separate reactants are the cluster alone, and the etchant with its waters, each at 1 mol/L but for water, which is pure. Every method's barrier is along the path whose top is the lowest found by ωB97M-V, though it may start from a minimum beside that path, and every method's highest free energy is on that same path, which needn't be the lowest by the other methods. These calculations missed their check against measurements. ωB97M-V's barriers are 13 kJ/mol (17%) off on average for molecules in water, and order 49 of 53 clearly different pairs rightly, but its differences are about as far off as the measured ones are large. Against films' etch rates it's 27 kJ/mol (30%) off for Si, Ge and their compounds, and 44 (54%) too low for metals' oxides. It orders only 24 of 35 clear pairs of films rightly, and wrongly makes nitride faster than silica in dilute HF, and Ge slower than Si in H₂O₂.", "The etchant's parts start together, and the cost of bringing them together from a dilute bath is left out."], "members": [{"member": "Si(NH₂)₃–NHSiH₃", "PBE0-D3(BJ)": 9.8, "r²SCAN-D4": 5.8, "LC-ωPBE-D3(BJ)": 5.8, "ωB97M-V in C-PCM": 11.4}, {"member": "Si(NH₂)₂(OH)–NHSiH₃", "ωB97M-V": 4.6, "PBE0-D3(BJ)": 8.1, "r²SCAN-D4": 2.0, "LC-ωPBE-D3(BJ)": 8.8, "ωB97M-V in C-PCM": 9.3}, {"member": "Si(NH₂)(OH)₂–NHSiH₃", "ωB97M-V": 4.9, "PBE0-D3(BJ)": 11.7, "r²SCAN-D4": 1.6, "LC-ωPBE-D3(BJ)": 9.6, "ωB97M-V in C-PCM": 8.7}, {"member": "Si(OH)₃–NHSiH₃", "ωB97M-V": 32.3, "PBE0-D3(BJ)": 38.1, "r²SCAN-D4": 28.4, "LC-ωPBE-D3(BJ)": 38.4, "ωB97M-V in C-PCM": 34.5}]}]}